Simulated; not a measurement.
{"property": "local vibrational modes of a defect", "host": "bixbyite In₂O₃", "formula": "In2O3", "defect": "Al on a site of In paired with an interstitial H", "symbol": "Al_In–H_i", "charge": "+1", "space_group_of_the_host": "Ia-3", "series": ["Local modes of an interstitial H paired with another defect, in bixbyite In₂O₃", "Local modes of Al_In–H_i in bixbyite In₂O₃, by charge", "Local modes of Al_In–H_i(+1) across hosts"], "method": "Every value is calculated by DFT, and not measured, in the plane-wave PAW program VASP 6.6.1, and is in the meta-GGA r²SCAN unless it's under another method's name. The cell has 80 sites, on the lattice of r²SCAN in our DFT code, with one mean-value k-point, a cutoff of 500 eV and the PAW files Al, H_GW, In_d and O_GW_new. Its charge has a uniform background, and its forces no correction for that. Each run began with a rough one in PBEsol, from neutral atoms, whose mismatch in charge can set off a BRMIX warning there. The form and spin that it starts from were the lowest at this charge in HSE06, in a search of many sites, shapes and spins in our DFT code, on an earlier build, in which this charge is stable for some Fermi levels. That leaves out states whose carrier spreads into the host's bands. Such a search misses a lower form in about 4% of cases. r²SCAN relaxed that start, and moved each light atom (H#2 and Al#1) by ±0.02 Å along three axes. The other force constants began as the perfect supercell's in r²SCAN, with guessed springs for new bonds. Those that a local mode needs were then calculated, by further moves along it, until at least 95% of it lay along calculated moves. That analysis is by our own code. To compare methods, the screened hybrid HSE06 and the GGAs PBEsol and RPBE were each set to relax the defect in that cell, and to move it there along the highest of those modes, up to three (only the highest of a degenerate set), allowing for a small change in their shape. All keep that one lattice. Each method's own would change its values. A stretch's anharmonic levels solve Schrödinger's equation on r²SCAN's curve along that mode alone. That leaves out its coupling to bends, rotation and the neighbours' own motion, which matters most for H between two atoms or in a strong hydrogen bond. There is no dispersion term, spin–orbit coupling, temperature or zero-point expansion of the lattice.", "lab_check": "For modes of H, r²SCAN passed a check against 43 measured lines, mostly stretches, in Si, Ge, III–V and II–VI compounds and oxides. Taking the anharmonic fundamental where one is given, it was 3.3% off on average and 12% at worst, and its changes between defects in one host were 15% off, with the right sign in all 61 that were over 3%. Ten of those stretches have only a harmonic value, which was 5% too high on average. With the same anharmonic shifts, HSE06 was about 4% off (mostly too high), PBEsol 6% (mostly too low) and RPBE 3%. For modes of heavier atoms, r²SCAN passed a check against 45 measured lines in semiconductors, with none in an oxide. It found no mode for one. Its harmonic values of the rest were 2.0% off on average and 9% at worst, and its changes between defects in one host were 8% off, with the right sign in 269 of the 270 that were over 3%. HSE06 was about 2% off, and PBEsol and RPBE 3 to 4% too low. Over both H and heavier atoms, 45 isotope shifts were 4.6% off. Most of the measured lines were read in abstracts, reviews and tables, and no mode in a gap of the host's bands was among them.", "known_error": "In 95 defects in oxides, nitrides and other crystals with wide gaps, a cell of about twice this size changed local modes by 0.5% on average and 2.6% at most, but for one that relaxed otherwise. A 2×2×2 k-mesh changed those of about 120 defects by 0.2% on average and 3% at most. Harder PAW files at 950 eV changed 115 defects' modes by 0.5% on average and 7% at most. Moving every atom changed three defects' by at most 0.2%. A mode near a band's edge can count as local in one cell and not in another, and one can be missed if it's weakly localised, above all in a gap, or if it lies mostly on a displaced neighbour. Under 1,000 cm⁻¹ HSE06's values, which come from its forces, are now and then rough. ", "definitions": "A local mode here lies outside the perfect crystal's phonon bands (over 1% above their top, or in a gap and 2.5% clear of them), and has at least 30% of its kinetic energy on the light atoms and their neighbours. The defect's other atoms may have modes of their own, which are given apart, and only where they were calculated and lie over 2% above the bands. The point group is that of the atoms within about 3 Å of the defect, to 0.05 Å. Modes that it makes degenerate are given as one, at their mean, since the cell's shape and its k-points can split them, and can lower the point group too. Wavenumbers are harmonic unless they're called anharmonic, and are for each element's commonest isotope. Whether a mode shows in infrared absorption or Raman scattering isn't calculated. A light atom's force constants and own wavenumbers are with every other atom held, along its three principal axes, and aren't lines of a spectrum. Its quartiles are those of the wavenumbers among which its kinetic energy along that axis is shared once all atoms move. Inside the host's bands these are rough, since they rest mostly on the perfect crystal's force constants, and are no sharp lines. A small v is a vacancy.", "notes": ["The perfect host's force constants were calculated with the PAW file In_d_GW in place of In_d."], "structure_in_r²SCAN": {"shape": "One Al lies on a 6-fold site of In, with 6 O at 1.90 to 2.05 Å and 1 H at 2.37 Å. One H lies between the sites, with 1 O at 0.98 Å. Those two atoms are 2.37 Å apart.", "point_group": "C1", "atoms_Å": {"Al#1": "0.000 0.000 0.000", "H#2": "0.810 -0.091 2.227", "O#3": "1.200 -0.656 1.526", "O#4": "-1.198 0.783 -1.248", "O#5": "0.914 -1.323 -1.103", "O#6": "1.356 1.244 -0.750", "O#7": "-0.753 1.275 1.326", "O#8": "-1.226 -1.300 0.880", "O#9": "1.423 0.895 3.694"}, "largest_force_left_eV/Å": 0.008}, "electrons_in_r²SCAN": {"net_spin_μB": 0, "least_gap_within_one_spin_at_the_k_point_eV": 2.56, "energies_of_other_net_spins_above_it_unrelaxed_eV": {"2 μB": 2.54}}, "top_of_the_host's_phonon_bands_in_r²SCAN": "628 cm⁻¹, from the force constants of a perfect cell of 160 sites. Those lack the long-range field of the longest longitudinal optical waves, which may lie higher, or in a gap. Without that field a gap among the optical bands can also close, and a mode in it then isn't listed.", "local_modes": [{"r²SCAN_wavenumber_cm⁻¹": 3423, "degeneracy": 1, "lies": "445% above the host's phonon bands", "motion": "It mainly stretches O#3–H#2.", "shares_of_its_kinetic_energy": {"H#2": 0.94, "O#3": 0.06}, "moves_for_a_longest_of_1": {"H#2": "-0.43 0.57 0.70", "O#3": "0.02 -0.04 -0.04"}, "changes_of_bonds_with_those_moves": {"H#2–O#3": 1.06, "Al#1–H#2": 0.49}, "direction_of_H#2's_move": "11° from a ⟨111⟩ direction", "isotopes_in_r²SCAN": [{"change": "D in place of H at H#2", "wavenumber_cm⁻¹": 2491, "shift_cm⁻¹": -932.1, "ratio_of_H's_to_D's": 1.374}, {"change": "¹⁸O in place of ¹⁶O at O#3", "wavenumber_cm⁻¹": 3412, "shift_cm⁻¹": -11.0}], "anharmonic_in_r²SCAN": {"fundamental_cm⁻¹": "not given, as the stretch pulls on the neighbours too hard for one coordinate to describe it, which makes its harmonic value rough too", "change_in_O#3–H#2_in_Å_and_energy_in_eV": ["-0.259 2.891", "-0.130 0.484", "0.000 0.000", "0.130 0.251", "0.259 0.743", "0.389 1.249", "0.519 1.686"]}, "by_method_cm⁻¹": {"r²SCAN": 3423, "HSE06": 3516, "PBEsol": 3185, "RPBE": 3311}, "methods'_range_as_%_of_their_mean": 9.9}, {"r²SCAN_wavenumber_cm⁻¹": 989, "degeneracy": 1, "lies": "57% above the host's phonon bands", "motion": "H#2 moves across its bond to O#3: a bend, or wag.", "shares_of_its_kinetic_energy": {"H#2": 0.96}, "moves_for_a_longest_of_1": {"H#2": "0.90 0.22 0.37"}, "changes_of_bonds_with_those_moves": {"Al#1–H#2": 0.67}, "direction_of_H#2's_move": "26° from a ⟨100⟩ direction", "isotopes_in_r²SCAN": [{"change": "D in place of H at H#2", "wavenumber_cm⁻¹": 720, "shift_cm⁻¹": -269.0, "ratio_of_H's_to_D's": 1.374}], "by_method_cm⁻¹": {"r²SCAN": 989, "HSE06": 985, "PBEsol": 967, "RPBE": 967}, "methods'_range_as_%_of_their_mean": 2.2}, {"r²SCAN_wavenumber_cm⁻¹": 831, "degeneracy": 1, "lies": "32% above the host's phonon bands", "motion": "H#2 moves across its bond to O#3: a bend, or wag.", "shares_of_its_kinetic_energy": {"H#2": 0.93, "O#3": 0.03}, "moves_for_a_longest_of_1": {"H#2": "-0.08 -0.80 0.60"}, "changes_of_bonds_with_those_moves": {"Al#1–H#2": 0.59}, "direction_of_H#2's_move": "9° from a ⟨110⟩ direction", "isotopes_in_r²SCAN": [{"change": "D in place of H at H#2", "no_value": "It then mixes with other modes, or no longer counts as local."}, {"change": "¹⁸O in place of ¹⁶O at O#3", "wavenumber_cm⁻¹": 830, "shift_cm⁻¹": -1.3}], "by_method_cm⁻¹": {"r²SCAN": 831, "HSE06": 849, "PBEsol": 837, "RPBE": 817}, "methods'_range_as_%_of_their_mean": 3.9}, {"r²SCAN_wavenumber_cm⁻¹": 282, "degeneracy": 1, "lies": "in the gap between the host's phonon bands, from 259 to 290 cm⁻¹", "shares_of_its_kinetic_energy": {"Al#1": 0.18, "O#4": 0.14, "O#7": 0.08, "O#5": 0.06, "O#9": 0.05, "O#8": 0.04, "O#3": 0.03, "O#6": 0.03}, "moves_for_a_longest_of_1": {"Al#1": "-0.29 -0.80 0.05", "H#2": "-0.23 0.59 -0.28", "O#3": "-0.09 0.46 -0.06", "O#4": "-0.46 -0.52 0.72", "O#5": "-0.19 -0.50 0.32", "O#6": "-0.30 -0.04 -0.32", "O#7": "-0.14 -0.53 0.50", "O#8": "0.17 -0.50 0.12", "O#9": "0.40 0.19 0.39"}, "changes_of_bonds_with_those_moves": {"Al#1–O#4": -0.22, "Al#1–O#5": -0.32, "Al#1–O#6": 0.61, "Al#1–O#7": 0.42, "Al#1–O#8": -0.45, "Al#1–O#3": -0.36, "Al#1–H#2": -0.34}}], "light_atoms_in_r²SCAN": [{"atom": "H#2", "neighbours_Å": {"O#3": 0.981}, "nearest_N_O_or_F_that_it_faces": "O#9, at 1.87 Å from it and 2.67 Å from O#3, with an angle of 137° at the H", "principal_axes": [{"axis": "-0.43 0.57 0.70", "force_constant_eV/Å²": 40.9, "own_wavenumber_cm⁻¹": 3323, "quartiles_cm⁻¹": [3420, 3420, 3420]}, {"axis": "0.90 0.24 0.36", "force_constant_eV/Å²": 3.5, "own_wavenumber_cm⁻¹": 971, "quartiles_cm⁻¹": [990, 990, 990]}, {"axis": "-0.03 -0.79 0.62", "force_constant_eV/Å²": 2.42, "own_wavenumber_cm⁻¹": 808, "quartiles_cm⁻¹": [830, 830, 830]}], "harmonic_zero_point_energy_saved_by_D_meV": 90}, {"atom": "Al#1", "neighbours_Å": {"O#4": 1.899, "O#5": 1.95, "O#6": 1.987, "O#7": 1.988, "O#8": 1.992, "O#3": 2.05, "H#2": 2.371}, "principal_axes": [{"axis": "0.57 -0.54 0.62", "force_constant_eV/Å²": 16.2, "own_wavenumber_cm⁻¹": 404, "quartiles_cm⁻¹": [300, 390, 450]}, {"axis": "0.55 -0.31 -0.78", "force_constant_eV/Å²": 14.0, "own_wavenumber_cm⁻¹": 376, "quartiles_cm⁻¹": [290, 360, 410]}, {"axis": "-0.61 -0.78 -0.12", "force_constant_eV/Å²": 10.3, "own_wavenumber_cm⁻¹": 323, "quartiles_cm⁻¹": [250, 280, 330]}]}], "bonds_by_method_Å": {"H#2–O#3": {"r²SCAN": 0.981, "HSE06": 0.976, "PBEsol": 1.001, "RPBE": 0.989}, "H#2···O#9": {"r²SCAN": 1.871, "HSE06": 1.872, "PBEsol": 1.809, "RPBE": 1.835}, "mean from Al#1 to O#4 and O#5": {"r²SCAN": 1.924, "HSE06": 1.93, "PBEsol": 1.935, "RPBE": 1.925}}, "host_crystal": {"primitive_cell_Å": ["5.0785 5.0785 5.0785", "5.0785 -5.0785 -5.0785", "-5.0785 5.0785 -5.0785"], "supercell_matrices": {"80 sites": [[1, 0, 1], [0, 1, 1], [-1, -1, 0]]}}, "run_times": ["r²SCAN relaxation, force constants and local modes, in VASP, in the small cell (81 atoms): 8,074 s on 16 vCPUs (AMD EPYC).", "HSE06 relaxation and displacements, in VASP, in the small cell (81 atoms): 2,841 s on 32 vCPUs (AMD EPYC).", "PBEsol relaxation and displacements, in VASP, in the small cell (81 atoms): 522 s on 16 vCPUs (Intel Xeon).", "RPBE relaxation and displacements, in VASP, in the small cell (81 atoms): 501 s on 16 vCPUs (AMD EPYC).", "r²SCAN single point at another spin, in VASP, in the small cell (81 atoms): 385 s on 16 vCPUs (AMD EPYC)."]}